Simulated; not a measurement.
{"title": "P dissolved in TiN, between its sites and at its vacancies", "series": ["Light impurities in TiN, at N vacancies", "Light impurities in TiN, at Ti vacancies", "Light impurities in TiN, between the sites", "P in conducting nitrides, at vacancies", "P in conducting nitrides, between the sites"], "method": "Plane-wave PAW DFT in VASP 6.6.1, in a neutral periodic cell of the ideal crystal, of fixed size, with no spin–orbit coupling. The supercells have no spin, though PBEsol tested the guest's main structures for a moment. The learned potentials PET-OMat-S 1.0 and PET-MAD-S 1.6 proposed structures and shaped the optimiser's steps, and give none of the values. r²SCAN relaxed them with quicker settings: a coarse 2×2×2 k-mesh, a smearing of 0.2 eV, a cutoff of 400 eV, and softer PAW datasets, some with fewer semicore shells. Those also gave the guest's force constants, by central differences with the host held still. Its final energies are single points at 500 eV, with the recommended or harder datasets, on a 5×5×5 mesh in the coarse mesh's density (Harris's energy), extrapolated from a smearing of 0.1 eV to none. For those each structure was given any symmetry that it had within 0.1 Å, and stretched to those datasets' lattice, which was relaxed at 800 eV. r²SCAN+rVV10, PBEsol and RPBE gave single points at those structures on the coarse mesh, stretched to each one's own lattice (for r²SCAN+rVV10 only to first order, by the pressure), and take r²SCAN's correction for the mesh and its force constants. Each relaxed its own gases and elements.", "search": "Each potential relaxed the guest from starts all over the crystal and within 2.8 Å of each vacancy, and shook the lowest forms. Forms with a neighbour of another element in the vacancy, and the guest at that neighbour's site, were also sought. r²SCAN screened the unlike low ones by single points, and relaxed the likeliest. A lower form can be missed, and the guest meets no other defect or guest. Twenty random cases were searched again, harder and from another seed but with the same potentials. They gave no lower interstitial, and one trap that was 0.04 eV lower. ", "definitions": "A solution energy is that of putting one guest atom in the crystal, in the lowest form found, and is positive where that costs energy. It's static unless it has the zero-point energies, of the guest and the gas alone. At a vacancy the guest may take the empty site or lie beside it, and the removed atom joins its own pure element (N₂ gas; hexagonal close-packed Ti), so those energies are lower in a crystal that is poor in that element, and the sites are not for one equilibrium. A binding energy is that gained when an interstitial guest meets a vacancy that is already there. A solubility is the guests per host atom in equilibrium with 1 bar of each named gas, for an ideal gas and guests that don't meet. Above about −2 it only says how far the guest's activity must fall for the solution to be dilute, and any compound that the guest forms with the host would cap it. Values at a temperature count the guest's own harmonic vibrations and its equivalent places, but not the host's vibrations, expansion, melting or changes of phase, which can be worth a decade or two. A relaxation volume is the defect's swelling of the crystal at a fixed shape: the rise in the cell's pressure times its volume, over the bulk modulus for an even scaling of the perfect crystal. A free crystal's can differ much where the crystal is anisotropic or its atoms shift under pressure, and a small one even in sign. The strain energy is roughly what the even swelling would release, and hasn't been taken off.", "known_errors": "We found no sound measurement for this sort of guest and host, so these values are unchecked. In tests, a still finer mesh moved solution and binding energies by up to 0.07 eV (6%) in eight cases, harder datasets at 600 eV by up to 0.04 eV (1%) in six, and a self-consistent density moved five solution energies by up to 0.03 eV (1%). Seventeen metals' vacancies were within 3% of a second program's. The fine mesh's own correction can be 0.6 eV (20 to 60%), so the other methods, which borrow it, aren't wholly independent. The cell's size wasn't tested. Relaxation volumes come from the coarse mesh, and were up to 12% off for five interstitials, and probably about 20% for copper's vacancy, though one doubtful test gave 50%.", "doubts": ["Some of these results are doubtful; see the notes after them."], "host": {"name": "TiN", "structure": "rock salt", "space_group": "Fm-3m (225)", "r²SCAN lattice constants, Å": [4.239, 4.239, 4.239], "r²SCAN bulk modulus, under a uniform stretch with no relaxation, GPa": 293, "supercell": "128 sites, about 12 Å or more from their images", "formation energy, eV per atom": {"r²SCAN": -1.93, "r²SCAN+rVV10": -2.02, "PBEsol": -1.93, "RPBE": -1.51}, "r²SCAN mean Bader charges, e": {"Ti": 1.81, "N": -1.81}}, "forms": {"as an interstitial": {"solution energy, eV": {"from P₂ gas": {"static": {"r²SCAN": 7.44, "r²SCAN+rVV10": 7.38, "PBEsol": 7.2, "RPBE": 7.11}, "with zero-point energies": {"r²SCAN": 7.5, "r²SCAN+rVV10": 7.44, "PBEsol": 7.26, "RPBE": 7.18}}, "from PH₃, leaving H₂": {"static": {"r²SCAN": 8.41, "r²SCAN+rVV10": 8.36, "PBEsol": 8.27, "RPBE": 7.92}, "with zero-point energies": {"r²SCAN": 8.26, "r²SCAN+rVV10": 8.21, "PBEsol": 8.12, "RPBE": 7.78}}}, "agreement": "r²SCAN, r²SCAN+rVV10, PBEsol and RPBE put the static solution energy from P₂ gas from 7.11 to 7.44 eV, a spread of 4% of r²SCAN's value.", "log₁₀ of the solubility in this form": {"under P₂": {"100 °C": {"r²SCAN": -105.4, "r²SCAN+rVV10": -104.6, "PBEsol": -102.1, "RPBE": -101.0}, "400 °C": {"r²SCAN": -60.3, "r²SCAN+rVV10": -59.9, "PBEsol": -58.5, "RPBE": -57.9}, "800 °C": {"r²SCAN": -39.4, "r²SCAN+rVV10": -39.1, "PBEsol": -38.3, "RPBE": -37.9}}, "under PH₃ and H₂": {"100 °C": {"r²SCAN": -111.7, "r²SCAN+rVV10": -111.0, "PBEsol": -109.8, "RPBE": -105.2}, "400 °C": {"r²SCAN": -61.4, "r²SCAN+rVV10": -61.0, "PBEsol": -60.4, "RPBE": -57.8}, "800 °C": {"r²SCAN": -38.0, "r²SCAN+rVV10": -37.7, "PBEsol": -37.3, "RPBE": -35.7}}}, "r²SCAN's lowest form": {"form": "The guest is on a site of N, 0.12 Å from its centre. Site with no atom of its own within 0.7 Å: N (2.9 Å from the guest). An atom of N (2.9 Å from the guest) lies off the sites, or shares one. An atom of N (2.9 Å from the guest) lies off the sites, or shares one.", "guest's nearest atoms' distances, Å": {"Ti": [2.28, 2.28, 2.3, 2.3, 2.33, 2.33], "N": [2.95, 2.95]}, "guest's Bader charge, e": -1.45, "guest's Bader volume, Å³": 16.6, "quanta of the guest's vibrations, meV": [52, 59, 61], "relaxation volume, Å³": 23.1, "strain energy of the fixed cell, eV": 0.4, "atoms around the guest (x y z from it, Å)": "Ti -2.28 0.08 -0.08; Ti 2.28 0.08 -0.08; Ti 0.00 -2.27 -0.36; Ti 0.00 0.36 2.27; Ti 0.00 0.10 -2.32; Ti 0.00 2.32 -0.10; N 0.00 -1.56 2.50; N 0.00 -2.50 1.56; N 2.15 0.13 2.08; N 2.15 -2.08 -0.13; N -2.15 -2.08 -0.13; N -2.15 0.13 2.08; N -2.14 0.08 -2.22; N -2.14 2.22 -0.08; N 2.14 2.22 -0.08; N 2.14 0.08 -2.22; N 0.00 2.34 2.06; N 0.00 -2.06 -2.34; N 0.00 2.21 -2.21"}}, "at the N vacancy": {"lone vacancy's formation energy, eV": {"r²SCAN": 3.05, "r²SCAN+rVV10": 3.25, "PBEsol": 2.83, "RPBE": 2.11}, "solution energy, with the making of the vacancy, eV": {"from P₂ gas": {"static": {"r²SCAN": 3.52, "r²SCAN+rVV10": 3.53, "PBEsol": 3.29, "RPBE": 2.99}, "with zero-point energies": {"r²SCAN": 3.58, "r²SCAN+rVV10": 3.59, "PBEsol": 3.36, "RPBE": 3.05}}, "from PH₃, leaving H₂": {"static": {"r²SCAN": 4.49, "r²SCAN+rVV10": 4.5, "PBEsol": 4.36, "RPBE": 3.79}, "with zero-point energies": {"r²SCAN": 4.34, "r²SCAN+rVV10": 4.35, "PBEsol": 4.22, "RPBE": 3.65}}}, "binding energy, eV": {"static": {"r²SCAN": 6.97, "r²SCAN+rVV10": 7.11, "PBEsol": 6.73, "RPBE": 6.24}, "with zero-point energies": {"r²SCAN": 6.97, "r²SCAN+rVV10": 7.11, "PBEsol": 6.73, "RPBE": 6.24}}, "agreement": "r²SCAN, r²SCAN+rVV10, PBEsol and RPBE put the static binding energy from 6.24 to 7.11 eV, a spread of 12% of r²SCAN's value.", "log₁₀ of the vacancies per host atom that would trap half of the guests": {"100 °C": {"r²SCAN": -93.4, "r²SCAN+rVV10": -95.2, "PBEsol": -90.1, "RPBE": -83.5}, "400 °C": {"r²SCAN": -51.4, "r²SCAN+rVV10": -52.4, "PBEsol": -49.6, "RPBE": -45.9}, "800 °C": {"r²SCAN": -31.9, "r²SCAN+rVV10": -32.6, "PBEsol": -30.8, "RPBE": -28.5}}, "in r²SCAN": {"form": "The guest is on a site of N, 0.0 Å from its centre.", "guest's nearest atoms' distances, Å": {"Ti": [2.28, 2.28, 2.28, 2.28, 2.28, 2.28]}, "guest's Bader charge, e": -1.44, "guest's Bader volume, Å³": 16.2, "quanta of the guest's vibrations, meV": [59, 59, 59], "relaxation volume, Å³": 12.3, "strain energy of the fixed cell, eV": 0.11, "atoms around the guest (x y z from it, Å)": "Ti -2.28 0.00 0.00; Ti 0.00 -2.28 0.00; Ti 0.00 0.00 2.28; Ti 0.00 0.00 -2.28; Ti 0.00 2.28 0.00; Ti 2.28 0.00 0.00; N 0.00 2.14 2.14; N 2.14 0.00 2.14; N 2.14 -2.14 0.00; N -2.14 2.14 0.00; N 2.14 2.14 0.00; N 2.14 0.00 -2.14; N 0.00 2.14 -2.14; N -2.14 0.00 2.14; N 0.00 -2.14 2.14; N 0.00 -2.14 -2.14; N -2.14 0.00 -2.14; N -2.14 -2.14 0.00"}}, "at the Ti vacancy": {"lone vacancy's formation energy, eV": {"r²SCAN": 3.05, "r²SCAN+rVV10": 3.24, "PBEsol": 3.66, "RPBE": 2.8}, "solution energy, with the making of the vacancy, eV": {"from P₂ gas": {"static": {"r²SCAN": 5.4, "r²SCAN+rVV10": 5.27, "PBEsol": 4.64, "RPBE": 5.03}, "with zero-point energies": {"r²SCAN": 5.44, "r²SCAN+rVV10": 5.31, "PBEsol": 4.69, "RPBE": 5.07}}, "from PH₃, leaving H₂": {"static": {"r²SCAN": 6.37, "r²SCAN+rVV10": 6.24, "PBEsol": 5.72, "RPBE": 5.83}, "with zero-point energies": {"r²SCAN": 6.2, "r²SCAN+rVV10": 6.07, "PBEsol": 5.55, "RPBE": 5.67}}}, "binding energy, eV": {"static": {"r²SCAN": 5.09, "r²SCAN+rVV10": 5.36, "PBEsol": 6.22, "RPBE": 4.88}, "with zero-point energies": {"r²SCAN": 5.11, "r²SCAN+rVV10": 5.37, "PBEsol": 6.23, "RPBE": 4.9}}, "agreement": "r²SCAN, r²SCAN+rVV10, PBEsol and RPBE put the static binding energy from 4.88 to 6.22 eV, a spread of 26% of r²SCAN's value.", "log₁₀ of the vacancies per host atom that would trap half of the guests": {"100 °C": {"r²SCAN": -69.2, "r²SCAN+rVV10": -72.8, "PBEsol": -84.4, "RPBE": -66.4}, "400 °C": {"r²SCAN": -38.5, "r²SCAN+rVV10": -40.5, "PBEsol": -46.9, "RPBE": -37.0}, "800 °C": {"r²SCAN": -24.3, "r²SCAN+rVV10": -25.6, "PBEsol": -29.6, "RPBE": -23.3}}, "in r²SCAN": {"form": "The guest is on a site of Ti, 0.35 Å from its centre.", "guest's nearest atoms' distances, Å": {"N": [1.76, 1.76, 1.76]}, "guest's Bader charge, e": 2.19, "guest's Bader volume, Å³": 6.9, "quanta of the guest's vibrations, meV": [43, 48, 48], "relaxation volume, Å³": 1.8, "strain energy of the fixed cell, eV": 0.0, "atoms around the guest (x y z from it, Å)": "N 1.74 -0.18 -0.18; N -0.18 1.74 -0.18; N -0.18 -0.18 1.74; N -0.20 -0.20 -2.34; N -0.20 -2.34 -0.20; N -2.34 -0.20 -0.20; Ti -0.21 1.98 1.98; Ti 1.98 -0.21 1.98; Ti 1.98 1.98 -0.21; Ti 1.90 -2.38 -0.20; Ti -2.38 1.90 -0.20; Ti 1.90 -0.20 -2.38; Ti -0.20 1.90 -2.38; Ti -2.38 -0.20 1.90; Ti -0.20 -2.38 1.90; Ti -0.20 -2.31 -2.31; Ti -2.31 -0.20 -2.31; Ti -2.31 -2.31 -0.20; N 1.92 1.92 1.92"}}}, "notes_on_the_results": {"doubts": ["The fixed cell holds 0.40 eV of strain with the lowest interstitial, and in a larger one its energy would probably be lower by half of that or more."]}, "run_times": ["a perfect crystal, relaxed in r²SCAN in VASP, 3 runs (2 atoms): 111 to 251 s each on 32 vCPUs (AMD EPYC).", "a perfect crystal, relaxed in PBEsol in VASP, 2 runs (2 atoms): 52 to 151 s each on 32 vCPUs (AMD EPYC).", "a perfect crystal, relaxed in RPBE in VASP, 2 runs (2 atoms): 71 to 138 s each on 32 vCPUs (AMD EPYC).", "a perfect crystal, relaxed in r²SCAN+rVV10 in VASP, 2 runs (2 atoms): 106 to 262 s each on 32 vCPUs (AMD EPYC).", "a reference gas, relaxed in r²SCAN in VASP, with its vibrations, 4 runs (2 to 4 atoms): 186 to 377 s each on 16 vCPUs (AMD EPYC).", "a reference gas, relaxed in PBEsol in VASP, with its vibrations, 4 runs (2 to 4 atoms): 65 to 195 s each on 16 vCPUs (AMD EPYC, Intel Xeon).", "a reference gas, relaxed in RPBE in VASP, with its vibrations, 4 runs (2 to 4 atoms): 90 to 185 s each on 16 vCPUs (AMD EPYC).", "a reference gas, relaxed in r²SCAN+rVV10 in VASP, with its vibrations, 4 runs (2 to 4 atoms): 446 to 1,448 s each on 16 vCPUs (AMD EPYC).", "single points in r²SCAN and r²SCAN+rVV10 in VASP, with Bader charges by critic2, and r²SCAN's levels on the fine mesh, 8 runs (127 to 129 atoms): 2,379 to 7,039 s each on 32 vCPUs (AMD EPYC, Intel Xeon).", "a PBEsol single point in VASP, on the coarse mesh, 8 runs (127 to 129 atoms): 940 to 3,307 s each on 16 vCPUs (AMD EPYC, Intel Xeon).", "a RPBE single point in VASP, on the coarse mesh, 8 runs (127 to 129 atoms): 977 to 1,512 s each on 16 vCPUs (AMD EPYC, Intel Xeon).", "a search for forms and paths with the learned potential PET-OMat-S 1.0, which only proposes structures (129 atoms): 3,483 s on 8 vCPUs (AMD EPYC).", "a search for forms and paths with the learned potential PET-MAD-S 1.6, which only proposes structures (129 atoms): 3,539 s on 8 vCPUs (AMD EPYC).", "the choice of the next runs, with any further paths from the learned potential PET-OMat-S 1.0, 17 runs: 3 to 402 s each on 4 vCPUs (AMD EPYC, Intel Xeon).", "a r²SCAN single point in VASP, to screen a proposed structure, 51 runs (129 atoms): 584 to 3,077 s each on 16 vCPUs (AMD EPYC, Intel Xeon).", "a r²SCAN relaxation in VASP, with the guest's force constants, 6 runs (128 to 129 atoms): 2,517 to 3,477 s each on 32 vCPUs (AMD EPYC).", "a r²SCAN search for a saddle in VASP, with the guest's force constants and a descent to its ends, 8 runs (129 atoms): 4,147 to 17,317 s each on 32 vCPUs (AMD EPYC, Intel Xeon).", "a r²SCAN search for a saddle in VASP, from an elastic band, with the guest's force constants and a descent to its ends, 2 runs (129 atoms): 19,869 to 20,031 s each on 32 vCPUs (AMD EPYC).", "PBEsol single points in VASP, with and without spin, 4 runs (128 to 129 atoms): 1,392 to 2,756 s each on 16 vCPUs (AMD EPYC, Intel Xeon).", "a search for single sites' forms with the learned potential PET-MAD-S 1.6, which only proposes structures, 2 runs (127 atoms): 473 to 630 s each on 4 vCPUs (AMD EPYC).", "a search for single sites' forms with the learned potential PET-OMat-S 1.0, which only proposes structures, 2 runs (127 atoms): 373 to 538 s each on 4 vCPUs (AMD EPYC).", "a r²SCAN relaxation in VASP, 2 runs (127 atoms): 1,274 to 1,331 s each on 32 vCPUs (AMD EPYC).", "a search for the guest's forms at a vacancy with the learned potential PET-OMat-S 1.0, which only proposes structures, 4 runs (128 atoms): 73 to 186 s each on 8 vCPUs (AMD EPYC, Intel Xeon).", "a search for the guest's forms at a vacancy with the learned potential PET-MAD-S 1.6, which only proposes structures, 2 runs (128 atoms): 120 to 255 s each on 8 vCPUs (AMD EPYC)."]}